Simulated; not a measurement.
{"formula": "Mo2B3", "space_group": "Cmcm", "property": "orbital make-up of the electronic states", "method": {"name": "r²SCAN, with Löwdin's projections of the states", "program": "our DFT code", "known_error": "In our tests on 61 crystals, our DFT code and VASP agreed within 0.05 eV on a centre and 1 point on a share nine times in ten, but another choice of orbitals often changes a share by 10 to 60% of itself, and typically moves a centre by 0.1 eV, or by 0.3 for an early metal's d and 0.7 for a metal's p."}, "notes": ["Our DFT code projects the states on free atoms' orbitals, made orthogonal by Löwdin's method, and our own script averages over energy, so counts and shares are approximate.", "A shell's centre is the mean energy of the middle 80% of its filled states, over all its element's atoms, and its marks are the means around their 10% and 90% points. Its count includes its share of the bonds, so a formally empty shell has one too.", "Energies are from the Fermi level, and states are counted down to −17 eV. A shell may have gaps between its marks, so its centre is a mean and needn't be a level. Weight in a distant band can pull a mark far out, and the centre too.", "Densities of states are of both spins, and are converged to about 5%, except beside narrow peaks and in dips. Those at the Fermi level are averaged over about 0.1 eV, so beside a steep edge they take in its tail.", "The rest of the states lies in shells that aren't named, such as most elements' outer s, or in no orbital, as between the atoms. Most metals' empty p shells aren't projected on, so their neighbours' counts and shares take in part of that weight."], "values": {"filled_shells": {"Mo 4d": {"electrons_per_atom": 5.1, "centre_eV": -4.12, "lower_mark_eV": -8.7, "upper_mark_eV": -0.7}, "B 2p": {"electrons_per_atom": 2.4, "centre_eV": -6.3, "lower_mark_eV": -10.8, "upper_mark_eV": -3.1}}, "states_at_the_fermi_level_per_eV_per_atom": 0.39, "mean_states_per_eV_per_atom_in_ranges_from_the_fermi_level": {"−1.5 to 0 eV": 0.32, "−0.3 to 0 eV": 0.38, "0 to 0.3 eV": 0.41, "0 to 1.5 eV": 0.56}, "shares_at_the_fermi_level_percent": {"Mo 4d": 82, "B 2p": 15, "the rest": 3}, "states_at_the_fermi_level_per_eV_per_atom_of_its_element": {"Mo 4d": 0.79, "B 2p": 0.094}}, "structure": {"cell": {"a": 3.193, "b": 19.1, "c": 3.067}, "sites": [["Mo", "4c", 0, 0.0704, 0.25], ["Mo", "4c", 0, 0.8, 0.25], ["B", "4c", 0, 0.3835, 0.25], ["B", "4c", 0, 0.4771, 0.25], ["B", "4c", 0, 0.6698, 0.25]], "relaxed_in": "r²SCAN", "starting_structure": "a guess, made by putting other elements into another crystal's structure, and relaxing or resizing it with learned potentials"}, "ground_state": {"method": "r²SCAN", "program": "our DFT code", "energy_above_hull_meV_per_atom": 89, "magnetic_order": "none"}, "notes_on_the_results": {"notes": ["Within 1.5 eV of the Fermi level the density of states, per eV and atom and averaged over about 0.1 eV, is highest (0.84) at the upper end of that range. Within 1.5 eV of the Fermi level it is lowest (0.28) at −1.10 eV."]}, "run_times": {"this_property": ["Our DFT code, r²SCAN single point with density of states (10 atoms, 1,452 k-points, 21×21×21 k-mesh for the density of states): 45 s on 16 vCPUs (AMD EPYC)."]}}